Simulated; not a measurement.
{"property": "how strain changes a point defect's energies", "host": "rutile GeO2", "formula": "GeO2", "defect": "As on a site of Ge paired with As on a site of Ge", "symbol": "As_Ge–As_Ge", "method": "Plane-wave PAW DFT in our DFT code, in a supercell of 144 sites with one k-point away from Γ, Gaussian smearing of 0.01 eV and no symmetry, at 0 K and without vibrations, dispersion or spin–orbit coupling. Each charge starts from its own lowest site, structure and spin, which a search of many sites, rebonded shapes and random moves had found in r²SCAN and HSE06, without strain and with an older build. HSE06 relaxed the atoms to 0.005 eV/Å without strain, and to 0.01 at each strain of the series. DD-r²SCAN and r²SCAN each moved the atoms again, without strain. Each method has its own lattice and elastic constants, and its cutoff's middle is 510 eV in HSE06, 570 eV in DD-r²SCAN and 570 eV in r²SCAN. DD-r²SCAN is a dielectric-dependent global hybrid on r²SCAN, whose 24.9% of exact exchange is the inverse of r²SCAN's optical permittivity. G₀W₀ gives only the slope of the host's gap, on r²SCAN's orbitals and lattice and among 4×4×4 k-points, and warned that its gap or screening isn't converged. Each relaxed cell was searched for lower electronic states. A strained one starts from the unstrained structure and magnetic order, so another form may come lower under strain. Dipoles come from the stress less the perfect supercell's, averaged over the defect's own symmetry. Charged formation energies have Kumagai and Oba's correction, with r²SCAN's static permittivity and its slope in the strain. Their dipoles take the band edge's own slope, in place of the program's estimated offset.", "known_error": "Against measurements, and as a share of their mean size, HSE06 missed the volumes of 12 dopants in Si, Ge, GaAs and diamond by 20% on average, the pressure shifts of 16 levels in Si, Ge, GaAs and InP by 19%, and the traceless dipoles of 6 defects in Si and diamond by 26%, with every clear sign right. Most of those levels' shifts are largely the band's own. No other host was checked, and so no oxide or nitride.", "definitions": "Strain and stress are positive in tension. The conventional cell's a lies along x and its b in the plane of x and y, and tensors are listed as xx, yy, zz, yz, xz and xy. The elastic dipole is minus the formation energy's slope in the strain, with the atoms' chemical potentials fixed. The relaxation volume is that energy's slope in the pressure, where 1 Å³ is 6.24 meV/GPa. It's the crystal's change of volume at a fixed number of sites. An atom's listed neighbours are only its nearest, and may leave out bonds that are over about a tenth longer. A charged defect's values depend on where its electrons go, and have the Fermi level tied to the valence band's top unless they name the conduction band. Where a strain splits either edge, dipoles and slopes take its mean, while the series takes the highest valence state and the lowest conduction one. Under biaxial strain the crystal is a film on the named plane with a free face, and under uniaxial stress a bar along the named direction with free sides, both by linear elasticity. The values hold only for the printed form and its copies under the host's symmetry. Any form on an unlike site or along an unlike bond wasn't strained, though it can lie close in energy and have slopes of the other sign.", "notes": ["At the charge +2: In the search this pair lay above its separated parts at every Fermi level, so it isn't bound, and would last only while they can't move."], "host_crystal": {"space_group": "P4_2/mnm", "a_b_c_Å": {"HSE06": [4.408, 4.408, 2.861], "DD-r²SCAN": [4.369, 4.369, 2.844], "r²SCAN": [4.412, 4.412, 2.87]}, "volume_per_atom_Å3": {"HSE06": 9.27, "DD-r²SCAN": 9.05, "r²SCAN": 9.31}, "bulk_modulus_GPa": {"HSE06": 244, "DD-r²SCAN": 274, "r²SCAN": 241}, "elastic_constants_in_HSE06_GPa": {"C11": 330, "C12": 179, "C13": 183, "C33": 603, "C44": 158, "C66": 261}, "band_gap_eV": {"HSE06": 3.85, "DD-r²SCAN": 5.43, "r²SCAN": 2.5}, "gap_under_pressure_meV_per_GPa": {"HSE06": 52.8, "DD-r²SCAN": 52.1, "r²SCAN": 51.4, "G₀W₀": 64.3}, "dipole_to_add_per_unit_charge_for_the_conduction_band_in_HSE06_eV": [11.6, 11.6, 20.1, 0.0, 0.0, 0.0]}, "states": [{"charge": 2, "net_spin_μB": 0, "structure_in_HSE06": {"point_group_within_0.1_Å": "m", "in_words": "One As has 6 O at 1.81 to 1.87 Å, and lies on a site of Ge, which in the perfect crystal has 6 neighbours at a mean 1.89 Å. One As has 6 O at 1.82 to 1.92 Å, and lies on a site of Ge, which in the perfect crystal has 6 neighbours at a mean 1.88 Å.", "nearest_atoms_Å": ["As 1.11 -1.11 0.72", "As -1.11 1.11 -0.72", "O 0.24 -1.91 2.10", "O 0.26 -1.93 -0.66", "O 1.93 -0.26 -0.66", "O 1.91 -0.24 2.10", "O -1.95 1.95 -2.10", "O -1.93 1.93 0.68", "O 2.41 -2.41 0.72", "O -0.27 0.27 -2.09", "O -2.41 -0.20 -0.70", "O 0.20 2.41 -0.70", "O -0.24 0.24 0.69"]}, "Bader_charges_and_volumes_in_HSE06": "As +2.99 e and 5.7 Å³; As +3.00 e and 5.7 Å³; the perfect host's Ge +2.64 e and 5.9 Å³; the perfect host's O -1.32 e and 11.0 Å³", "elastic_dipole_eV": {"HSE06": [-0.4, -0.4, -4.4, 0.1, -0.1, 0.4], "DD-r²SCAN": [-1.3, -1.3, -4.5, 0.1, -0.1, 0.4], "r²SCAN": [0.0, 0.0, -3.3, 0.0, 0.0, 0.3]}, "relaxation_volume_Å3": {"HSE06": -0.7, "DD-r²SCAN": -1.1, "r²SCAN": -0.4}, "relaxation_volume_with_the_Fermi_level_at_the_conduction_band_Å3": {"HSE06": 16.2, "DD-r²SCAN": 15.7, "r²SCAN": 16.1}, "slopes_of_the_formation_energy": {"meV_per_%_of_biaxial_strain": {"(0 0 1)": {"HSE06": -18, "DD-r²SCAN": -2, "r²SCAN": -19}}, "meV_per_%_of_strain_under_uniaxial_stress": {"[1 0 0]": {"HSE06": -5, "DD-r²SCAN": -1, "r²SCAN": -5}}}}, {"charge": 0, "net_spin_μB": 0, "structure_in_HSE06": {"point_group_within_0.1_Å": "mm2", "in_words": "One As has 6 O at 1.93 to 2.17 Å, and lies on a site of Ge, which in the perfect crystal has 6 neighbours at a mean 1.89 Å. One As has 6 O at 1.76 to 1.89 Å, and lies on a site of Ge, which in the perfect crystal has 6 neighbours at a mean 1.89 Å.", "nearest_atoms_Å": ["As 0.00 0.00 -1.50", "As 0.00 0.00 1.50", "O -0.89 0.89 -0.27", "O 0.89 -0.89 -0.27", "O -0.84 0.84 -2.91", "O 0.84 -0.84 -2.91", "O 1.33 1.33 -1.49", "O -1.33 -1.33 -1.49", "O 0.88 -0.88 2.97", "O -0.88 0.88 2.97", "O -1.44 -1.44 1.42", "O 1.44 1.44 1.42"]}, "Bader_charges_and_volumes_in_HSE06": "As +2.00 e and 9.6 Å³; As +3.01 e and 5.6 Å³", "elastic_dipole_eV": {"HSE06": [12.5, 12.5, 21.3, 0.0, 0.0, 2.9], "DD-r²SCAN": [13.4, 13.4, 22.9, 0.0, 0.0, 3.3], "r²SCAN": [12.9, 12.9, 21.8, 0.0, 0.0, 2.7]}, "relaxation_volume_Å3": {"HSE06": 9.0, "DD-r²SCAN": 8.8, "r²SCAN": 9.5}, "slopes_of_the_formation_energy": {"meV_per_%_of_biaxial_strain": {"(0 0 1)": {"HSE06": -121, "DD-r²SCAN": -128, "r²SCAN": -124}}, "meV_per_%_of_strain_under_uniaxial_stress": {"[1 0 0]": {"HSE06": -33, "DD-r²SCAN": -34, "r²SCAN": -33}}}}], "levels": [{"transition": "(+2/0)", "notes": ["These charges' lowest forms are different centres, on unlike sites, along unlike axes or with their parts exchanged. So this level and its shifts hold only if the defect can move from one to the other."], "above_the_valence_band_eV": {"HSE06": 3.18, "DD-r²SCAN": 4.06, "r²SCAN": 2.19}, "growth_of_its_distance_from_the_valence_band_meV_per_GPa": {"HSE06": 30, "DD-r²SCAN": 31, "r²SCAN": 31}, "growth_of_its_distance_from_the_conduction_band_meV_per_GPa": {"HSE06": 22, "DD-r²SCAN": 21, "r²SCAN": 21}}], "agreement_of_the_methods": "Each of the defect's volumes and slopes has 3 methods. Of the 8 that aren't close to zero, they agree on every sign, and their range is a median 7% of the largest size. They agree on the order of the charges' volumes. With r²SCAN in VASP at 600 eV, on the same lattice, elastic constants and k-points, the relaxation volume of the charge 0 is 9.6 Å³ against 9.5, which differs by 1% of the host's volume per atom. Its dipole's components change by up to 0.3 eV and its principal values by 0.4, of at most 21.8.", "series_in_HSE06": {"hydrostatic_pressure": {"volume_change_%": [-1.5, 0.0, 1.5], "pressure_GPa": [3.84, 0.0, -3.49], "band_gap_eV": [4.052, 3.854, 3.665], "charge_+2": {"change_in_formation_energy_meV": [-17, 0, 8], "the_same_at_the_conduction_band_meV": [379, 0, -369], "mean_distance_from_As_to_its_6_nearest_O_Å": [1.828, 1.835, 1.843]}, "charge_0": {"change_in_formation_energy_meV": [209, 0, -204], "mean_distance_from_As_to_its_4_nearest_O_Å": [1.969, 1.979, 1.988], "mean_distance_from_As_to_its_6_nearest_O_Å": [1.818, 1.827, 1.835]}, "(+2/0)_between_different_centres_above_the_valence_band_eV": [3.293, 3.18, 3.074]}, "biaxial_strain_on_(0 0 1)": {"strain_%": [-2.0, -1.0, 0.0, 1.0, 2.0], "stress_GPa": [-8.97, -4.23, 0.0, 3.73, 6.98], "volume_change_per_unit_strain": 1.39, "band_gap_eV": [4.126, 3.977, 3.854, 3.756, 3.685], "rise_of_the_valence_top_beyond_its_mean_slope_meV": [-15, -4, 0, -4, -15], "charge_+2": {"change_in_formation_energy_meV": [-19, 6, 0, -37, -111], "the_same_at_the_conduction_band_meV": [525, 253, 0, -233, -449], "mean_distance_from_As_to_its_6_nearest_O_Å": [1.824, 1.829, 1.835, 1.841, 1.846]}, "charge_0": {"change_in_formation_energy_meV": [260, 126, 0, -116, -220], "mean_distance_from_As_to_its_4_nearest_O_Å": [1.955, 1.967, 1.979, 1.991, 2.003], "mean_distance_from_As_to_its_6_nearest_O_Å": [1.811, 1.819, 1.827, 1.835, 1.842]}, "(+2/0)_between_different_centres_above_the_valence_band_eV": [3.32, 3.24, 3.18, 3.141, 3.126]}, "uniaxial_stress_along_[1 0 0]": {"strain_%": [-1.0, 0.0, 1.0], "stress_GPa": [-2.19, 0.0, 2.19], "volume_change_per_unit_strain": 0.38, "band_gap_eV": [3.891, 3.854, 3.829], "rise_of_the_valence_top_beyond_its_mean_slope_meV": [-7, 0, -6], "charge_+2": {"change_in_formation_energy_meV": [-9, 0, -20], "the_same_at_the_conduction_band_meV": [66, 0, -69], "mean_distance_from_As_to_its_6_nearest_O_Å": [1.833, 1.835, 1.837]}, "charge_0": {"change_in_formation_energy_meV": [31, 0, -35], "mean_distance_from_As_to_its_4_nearest_O_Å": [1.976, 1.979, 1.983], "mean_distance_from_As_to_its_6_nearest_O_Å": [1.825, 1.827, 1.829]}, "(+2/0)_between_different_centres_above_the_valence_band_eV": [3.2, 3.18, 3.172]}}, "run_times": ["HSE06 relaxation and search for lower states of the perfect supercell, in our DFT code (144 atoms): 21 s on one H200.", "HSE06 relaxation and search for lower states, in our DFT code, 2 runs (144 atoms): 28 to 45 s each on one H100.", "HSE06 relaxations and searches for lower states under strain of the perfect supercell, in our DFT code, 2 runs (144 atoms): 35 to 42 s each on one H200.", "HSE06 relaxations and searches for lower states under strain of the perfect supercell, in our DFT code (144 atoms): 75 s on one H100.", "HSE06 relaxations and searches for lower states under strain, in our DFT code, 2 runs (144 atoms): 143 to 156 s each on one H100.", "DD-r²SCAN relaxation and search for lower states of the perfect supercell, in our DFT code (144 atoms): 28 s on one H200.", "DD-r²SCAN relaxation and search for lower states, in our DFT code, 2 runs (144 atoms): 32 to 38 s each on one H100.", "r²SCAN relaxation and search for lower states of the perfect supercell, in our DFT code (144 atoms): 155 s on 8 vCPUs (Intel Xeon).", "r²SCAN relaxation and search for lower states, in our DFT code, 2 runs (144 atoms): 216 to 248 s each on 8 vCPUs (Intel Xeon)."]}